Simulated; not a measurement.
{"formula": "FeNbS5", "space_group": "P2_1/m", "property": "Bader charges", "method": {"name": "r²SCAN+rVV10, with Bader's analysis of the density", "program": "our DFT code", "known_error": "In our tests on over 100 crystals, our DFT code's and VASP's mean charges of an element differed by 0.01 e in the median, and by about 0.3 e at most, in perchlorates, where our DFT code's match a calculation with all the electrons."}, "notes": ["Sites are numbered by element in the order of the structure's list, and are given only where an element's atoms differ by 0.05 e or more.", "A Bader charge is not an oxidation state: in a salt it's usually smaller, and in an alloy it also counts how the atoms share the space.", "Our own script averages the atoms' charges, and gives any maximum of the density on a bond between two like atoms of a non-metal or metalloid to those atoms.", "Electrons between the atoms, as in an electride, count as an atom's unless the density has a maximum there.", "The remaining notes are on the crystal's structure and ground state.", "Without a U, r²SCAN+rVV10 can turn an insulating sulfide or selenide with moments into a metal, as r²SCAN did GaV₄S₈ in our tests, though most such metals had no gap in HSE06 either.", "r²SCAN+rVV10 can give a metal moments that are too large, or that the real one lacks, and can choose the wrong order."], "structure": {"cell": {"a": 8.706, "b": 3.371, "c": 10.166, "beta": 116.69}, "sites": [["Fe", "2e", 0.0731, 0.25, 0.4137], ["Nb", "2e", 0.7751, 0.25, 0.8599], ["S", "2e", 0.0094, 0.25, 0.1301], ["S", "2e", 0.1426, 0.25, 0.6568], ["S", "2e", 0.3454, 0.25, 0.0257], ["S", "2e", 0.4648, 0.25, 0.2529], ["S", "2e", 0.733, 0.25, 0.5918]], "relaxed_in": "r²SCAN+rVV10", "starting_structure": "a guess, made by putting other elements into a known structure and scaling its cell"}, "values": {"mean_charges_e": {"Fe": 1.25, "Nb": 1.89, "S": -0.63}, "charges_of_unlike_sites_e": {"S1": -0.88, "S2": -0.77, "S3": -0.39, "S4": -0.33, "S5": -0.78}, "mean_basin_volumes_Å3": {"Fe": 9.7, "Nb": 11.5, "S": 22.4}}, "ground_state": {"method": "r²SCAN+rVV10", "program": "our DFT code", "energy_above_hull_meV_per_atom": 84, "magnetic_order": "antiferromagnetic"}, "run_times": {"this_property": ["Our DFT code, r²SCAN+rVV10 single point with Bader charges (28 atoms, 160 k-points, spin-polarised): 93 s on 16 vCPUs (AMD EPYC)."]}}